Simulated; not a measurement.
{"formula": "La6PtN4", "space_group": "Cmcm", "property": "Bader charges", "method": {"name": "r²SCAN, with Bader's analysis of the density", "program": "our DFT code", "known_error": "In our tests on over 100 crystals, our DFT code's and VASP's mean charges of an element differed by 0.01 e in the median, and by about 0.3 e at most, in perchlorates, where our DFT code's match a calculation with all the electrons."}, "notes": ["Sites are numbered by element in the order of the structure's list, and are given only where an element's atoms differ by 0.05 e or more.", "A Bader charge is not an oxidation state: in a salt it's usually smaller, and in an alloy it also counts how the atoms share the space.", "Our own script averages the atoms' charges, and gives any maximum of the density on a bond between two like atoms of a non-metal or metalloid to those atoms.", "Electrons between the atoms, as in an electride, count as an atom's unless the density has a maximum there.", "The values leave out spin–orbit coupling."], "caution": "The crystal's structure or ground state is in some doubt; see the notes after the results.", "structure": {"cell": {"a": 3.788, "b": 12.534, "c": 19.681}, "sites": [["La", "4a", 0, 0, 0], ["La", "4c", 0, 0.1567, 0.25], ["La", "8f", 0, 0.279, 0.5778], ["La", "8f", 0, 0.4554, 0.1522], ["Pt", "4c", 0, 0.8328, 0.25], ["N", "8f", 0, 0.0863, 0.1219], ["N", "8f", 0, 0.3598, 0.0395]], "relaxed_in": "r²SCAN", "starting_structure": "a guess, made by putting other elements into another crystal's structure, and relaxing or resizing it with learned potentials"}, "values": {"mean_charges_e": {"La": 1.53, "Pt": -1.94, "N": -1.82}, "charges_of_unlike_sites_e": {"La1": 1.67, "La2": 1.2, "La3": 1.67, "La4": 1.5}, "mean_basin_volumes_Å3": {"La": 22.1, "Pt": 33.7, "N": 16.8}}, "ground_state": {"method": "r²SCAN", "program": "our DFT code", "energy_above_hull_meV_per_atom": 33, "magnetic_order": "ferromagnetic", "kind_of_order_is_decided_in_this_method": false}, "notes_on_the_results": {"notes": ["The remaining notes are on the crystal's structure and ground state.", "The magnetic order is undecided, since a rougher run with opposed spins, which are slight within the atomic spheres, ended near or below parallel spins and wasn't followed up. DFT often gives a metal weak moments that the real one lacks, so this one's may not be real."]}, "run_times": {"this_property": ["Our DFT code, r²SCAN single point with Bader charges (22 atoms, 216 k-points, spin-polarised): 2.1 min on 16 vCPUs (AMD EPYC)."]}}